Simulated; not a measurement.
{"series": "Diffusion of S along the Σ13 (431)[-111] symmetric tilt boundary of metals", "what_changes": "the host", "about": "These values are gathered from the members' own records, and the series may have further members that aren't given here. A pair of members is compared in the methods that have both. The methods disagree on it if two put it in opposite orders, each by more than any stated margin, and it's otherwise too close to tell if one is within that margin. Signs are counted likewise. A percentage is null where the mean size is within the margin. Agreement between methods doesn't show that they're right.", "quantities": [{"quantity": "activation energy in the easiest direction, in eV", "methods_and_checks": ["r²SCAN forms and saddles in the DFT code, from a learned potential's search, with the other methods as single points on those structures, scaled to their own lattices. They're at 0 K, with one defect in a small periodic cell. Each activation energy counts from the lowest state in its own cell, so a boundary that binds the mover can have a higher one than the crystal and still carry more. H, B, C, N and O were made to travel only as interstitials. This sort missed its lab check, of activation energies in metals. Differences between guests in one metal were off by 0.41 eV, or 148% of their measured size. Differences between metals' self-diffusion were off by 0.50 eV, or 54% of their measured size. Most guests' measurements are of the triple product, which includes segregation, and were compared with the route's top over the guest in the perfect crystal. The median of three of our higher-energy boundaries stood for a polycrystal. Each was taken in its easiest direction, though a real polycrystal needs the harder ones too."], "members": [{"member": "Cu (fcc)", "note": "For S as an interstitial, or on a site beside an interstitial Cu atom, at the boundary: its highest hop along [-111] moves 4 atoms at once, by 8.5 Å in all, in a cell only 9.8 Å wide, so its barrier may depend on that width.", "r²SCAN": 1.28, "PBEsol": 1.31, "RPBE": 1.1}, {"member": "Mo (bcc)", "r²SCAN": 0.72, "PBEsol": 0.71, "RPBE": 0.65}], "agreement": {"margin": 0.05, "all methods": {"on_each_member's_sign": {"agree": 2, "disagree": 0}, "on_each_pair's_order": {"agree": 1, "disagree": 0}}, "PBEsol against r²SCAN": {"on_each_member's_sign": {"agree": 2, "disagree": 0}, "on_each_pair's_order": {"agree": 1, "disagree": 0}, "mean_difference": 0.01, "mean_absolute_difference_as_percent_of_the_mean_size": 2.0, "mean_absolute_difference_in_changes_between_members_as_percent_of_their_mean_size": 7.1}, "RPBE against r²SCAN": {"on_each_member's_sign": {"agree": 2, "disagree": 0}, "on_each_pair's_order": {"agree": 1, "disagree": 0}, "mean_difference": -0.125, "mean_absolute_difference_as_percent_of_the_mean_size": 12.5, "mean_absolute_difference_in_changes_between_members_as_percent_of_their_mean_size": 19.6}}}, {"quantity": "segregation energy of the lowest state, in eV (negative where it's bound)", "methods_and_checks": ["r²SCAN forms and saddles in the DFT code, from a learned potential's search, with the other methods as single points on those structures, scaled to their own lattices. They're at 0 K, with one defect in a small periodic cell. Each activation energy counts from the lowest state in its own cell, so a boundary that binds the mover can have a higher one than the crystal and still carry more. H, B, C, N and O were made to travel only as interstitials. This sort missed its lab check, of activation energies in metals. Differences between guests in one metal were off by 0.41 eV, or 148% of their measured size. Differences between metals' self-diffusion were off by 0.50 eV, or 54% of their measured size. Most guests' measurements are of the triple product, which includes segregation, and were compared with the route's top over the guest in the perfect crystal. The median of three of our higher-energy boundaries stood for a polycrystal. Each was taken in its easiest direction, though a real polycrystal needs the harder ones too."], "members": [{"member": "Cu (fcc)", "note": "For S as an interstitial, or on a site beside an interstitial Cu atom, at the boundary: its highest hop along [-111] moves 4 atoms at once, by 8.5 Å in all, in a cell only 9.8 Å wide, so its barrier may depend on that width.", "r²SCAN": -1.09, "PBEsol": -1.01, "RPBE": -0.93}, {"member": "Mo (bcc)", "r²SCAN": -2.1, "PBEsol": -1.81, "RPBE": -1.83}], "agreement": {"margin": 0.05, "all methods": {"on_each_member's_sign": {"agree": 2, "disagree": 0}, "on_each_pair's_order": {"agree": 1, "disagree": 0}}, "PBEsol against r²SCAN": {"on_each_member's_sign": {"agree": 2, "disagree": 0}, "on_each_pair's_order": {"agree": 1, "disagree": 0}, "mean_difference": 0.185, "mean_absolute_difference_as_percent_of_the_mean_size": 11.6, "mean_absolute_difference_in_changes_between_members_as_percent_of_their_mean_size": 20.8}, "RPBE against r²SCAN": {"on_each_member's_sign": {"agree": 2, "disagree": 0}, "on_each_pair's_order": {"agree": 1, "disagree": 0}, "mean_difference": 0.215, "mean_absolute_difference_as_percent_of_the_mean_size": 13.5, "mean_absolute_difference_in_changes_between_members_as_percent_of_their_mean_size": 10.9}}}, {"quantity": "activation energy in the easiest direction less the perfect crystal's, in eV", "methods_and_checks": ["r²SCAN forms and saddles in the DFT code, from a learned potential's search, with the other methods as single points on those structures, scaled to their own lattices. They're at 0 K, with one defect in a small periodic cell. Each activation energy counts from the lowest state in its own cell, so a boundary that binds the mover can have a higher one than the crystal and still carry more. H, B, C, N and O were made to travel only as interstitials. This sort missed its lab check, of activation energies in metals. Differences between guests in one metal were off by 0.41 eV, or 148% of their measured size. Differences between metals' self-diffusion were off by 0.50 eV, or 54% of their measured size. Most guests' measurements are of the triple product, which includes segregation, and were compared with the route's top over the guest in the perfect crystal. The median of three of our higher-energy boundaries stood for a polycrystal. Each was taken in its easiest direction, though a real polycrystal needs the harder ones too."], "members": [{"member": "Cu (fcc)", "note": "For S as an interstitial, or on a site beside an interstitial Cu atom, at the boundary: its highest hop along [-111] moves 4 atoms at once, by 8.5 Å in all, in a cell only 9.8 Å wide, so its barrier may depend on that width.", "r²SCAN": -0.19, "PBEsol": -0.3, "RPBE": -0.18}, {"member": "Mo (bcc)", "r²SCAN": -2.17, "PBEsol": -2.4, "RPBE": -2.1}], "agreement": {"margin": 0.05, "all methods": {"on_each_member's_sign": {"agree": 2, "disagree": 0}, "on_each_pair's_order": {"agree": 1, "disagree": 0}}, "PBEsol against r²SCAN": {"on_each_member's_sign": {"agree": 2, "disagree": 0}, "on_each_pair's_order": {"agree": 1, "disagree": 0}, "mean_difference": -0.17, "mean_absolute_difference_as_percent_of_the_mean_size": 14.4, "mean_absolute_difference_in_changes_between_members_as_percent_of_their_mean_size": 6.1}, "RPBE against r²SCAN": {"on_each_member's_sign": {"agree": 2, "disagree": 0}, "on_each_pair's_order": {"agree": 1, "disagree": 0}, "mean_difference": 0.04, "mean_absolute_difference_as_percent_of_the_mean_size": 3.4, "mean_absolute_difference_in_changes_between_members_as_percent_of_their_mean_size": 3.0}}}, {"quantity": "activation energy of that mover's dilute flux in the easiest direction less the perfect crystal's, in eV (with the segregation energy counted)", "methods_and_checks": ["r²SCAN forms and saddles in the DFT code, from a learned potential's search, with the other methods as single points on those structures, scaled to their own lattices. They're at 0 K, with one defect in a small periodic cell. Each activation energy counts from the lowest state in its own cell, so a boundary that binds the mover can have a higher one than the crystal and still carry more. H, B, C, N and O were made to travel only as interstitials. This sort missed its lab check, of activation energies in metals. Differences between guests in one metal were off by 0.41 eV, or 148% of their measured size. Differences between metals' self-diffusion were off by 0.50 eV, or 54% of their measured size. Most guests' measurements are of the triple product, which includes segregation, and were compared with the route's top over the guest in the perfect crystal. The median of three of our higher-energy boundaries stood for a polycrystal. Each was taken in its easiest direction, though a real polycrystal needs the harder ones too."], "members": [{"member": "Cu (fcc)", "note": "For S as an interstitial, or on a site beside an interstitial Cu atom, at the boundary: its highest hop along [-111] moves 4 atoms at once, by 8.5 Å in all, in a cell only 9.8 Å wide, so its barrier may depend on that width.", "r²SCAN": -1.28, "PBEsol": -1.31, "RPBE": -1.11}, {"member": "Mo (bcc)", "r²SCAN": -4.27, "PBEsol": -4.21, "RPBE": -3.93}], "agreement": {"margin": 0.05, "all methods": {"on_each_member's_sign": {"agree": 2, "disagree": 0}, "on_each_pair's_order": {"agree": 1, "disagree": 0}}, "PBEsol against r²SCAN": {"on_each_member's_sign": {"agree": 2, "disagree": 0}, "on_each_pair's_order": {"agree": 1, "disagree": 0}, "mean_difference": 0.015, "mean_absolute_difference_as_percent_of_the_mean_size": 1.6, "mean_absolute_difference_in_changes_between_members_as_percent_of_their_mean_size": 3.0}, "RPBE against r²SCAN": {"on_each_member's_sign": {"agree": 2, "disagree": 0}, "on_each_pair's_order": {"agree": 1, "disagree": 0}, "mean_difference": 0.255, "mean_absolute_difference_as_percent_of_the_mean_size": 9.2, "mean_absolute_difference_in_changes_between_members_as_percent_of_their_mean_size": 5.7}}}]}